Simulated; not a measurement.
{"series": "Pairs of Hf on a site of La with a defect between the sites in hexagonal La2O3, at the charge +2", "what_changes": "the partner", "about": "These values are gathered from the members' own records, and the series may have further members that aren't given here. A pair of members is compared in the methods that have both. The methods disagree on it if two put it in opposite orders, each by more than any stated margin, and it's otherwise too close to tell if one is within that margin. Signs are counted likewise. A percentage is null where the mean size is within the margin. Agreement between methods doesn't show that they're right.", "quantities": [{"quantity": "the relaxation volume with the Fermi level tied to the conduction band's edge, in Å³", "methods_and_checks": ["Plane-wave PAW DFT, from supercells' stresses, with each method on its own lattice. Against measurements, and as a share of their mean size, HSE06 missed the volumes of 12 dopants in Si, Ge, GaAs and diamond by 20% on average, the pressure shifts of 16 levels in Si, Ge, GaAs and InP by 19%, and the traceless dipoles of 6 defects in Si and diamond by 26%, with every clear sign right. Most of those levels' shifts are largely the band's own. No other host was checked, and so no oxide or nitride."], "members": [{"member": "an interstitial H", "HSE06": 5.2, "DD-r²SCAN": 3.5, "r²SCAN": 3.7}, {"member": "an interstitial O", "HSE06": 8.9, "r²SCAN": 7.4, "HSEsol": 7.4}], "agreement": {"margin": 0.7, "all methods": {"on_each_member's_sign": {"agree": 2, "disagree": 0}, "on_each_pair's_order": {"agree": 1, "disagree": 0}}, "r²SCAN against HSE06": {"on_each_member's_sign": {"agree": 2, "disagree": 0}, "on_each_pair's_order": {"agree": 1, "disagree": 0}, "mean_difference": -1.5, "mean_absolute_difference_as_percent_of_the_mean_size": 21.3, "mean_absolute_difference_in_changes_between_members_as_percent_of_their_mean_size": 0.0}}}]}